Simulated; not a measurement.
{"material": "Im-3m Mo(110) on F-43m BAs(110)", "family": "metals on semiconductors and insulators", "design": {"substrate": "BAs", "film": "Mo", "fit": 1}, "method": "One abrupt interface between two stoichiometric slabs in vacuum, at 0 K, with the film strained to the substrate. Indices are on the axes of each space group's standard setting. Each crystal was relaxed beforehand in r²SCAN+rVV10 in VASP. The learned potential PET-MAD ranked its faces and endings, and with D3 chose the arrangement, and but for magnetic metals and some other magnets set the film's thinning and inner displacements and each slab's far face, which DFT holds as they are. r²SCAN+rVV10 in our DFT code (PAW, 480 eV, dipole correction) relaxed up to 6 Å on each side of the interface, and the same atoms of each slab alone, for up to three pairs of endings. The values are those of the pair with the highest work of separation less the cost of its two cuts, which is the potential's less what the bare slabs gain in DFT. Band edges are those of the unstrained bulk crystals in HSE06, plus any spin–orbit shift from r²SCAN in VASP, lined up by the atoms' potentials in each slab's middle, and followed to the interface along any field there.", "check_against_measurements": {"summary": "The barriers were compared with published measurements on 249 pairs, whatever face was measured and with a pair's two barriers related by its measured gap, and were 0.45 eV off for electrons and 0.53 for holes (root mean square), with the largest misses on wide gaps. Their differences between two substrates under one metal beat predicting none, though for electrons only narrowly without the gaps of over 5 eV, but those between two metals on one substrate didn't: they were 0.44 eV off against 0.38, though 70% of those measured at 0.2 eV or more had the right sign. The works were compared with those of 62 pairs, mostly from liquid drops on ceramics or glass and then raised by 28% (the median by which the solid metals' calculated surface energies exceed their liquids' measured surface tensions), and were 0.76 J/m² too high on average, most of all on nitrides, SiC and diamond, and their differences were worse than predicting none (1.04 against 0.54 J/m²). The dipole is unchecked. Where two metals' barriers were calculated to differ by 0.65 eV or more, the measured difference was typically a third of that, so a ranking of metals is the calculation's, and may not hold in real contacts. The 25 electron barriers that were calculated at 0.6 eV or less, with 1.5 eV or more for holes, were 0.5 eV too low on average. About a fifth of the library was added after this comparison: most of its magnets, ordered alloys and semimetals, every crystal of over 24 atoms, and those with Pr, Nd or a noble gas. Eleven electron barriers with those metals, seven of them Cr's, were then 0.77 eV off, or 0.43 without Cr on BN, which was 2.2 eV too low. Three more were stopped unfinished.", "properties": {"electron barrier": {"bar": "missed, with an error in a change of substrate of 0.63 eV, against a bar of 0.40 and 1.31 for predicting no change", "least_change_taken_as_resolved": "0.65 eV"}, "hole barrier": {"bar": "missed, with an error in a change of substrate of 0.80 eV, against a bar of 0.40 and 1.71 for predicting no change", "least_change_taken_as_resolved": "0.8 eV"}}, "failed": {"a barrier's change between two metals on one substrate": "an error of 0.44 eV, against a bar of 0.40 and 0.38 for predicting no change", "work of separation": "an error in a change of 1.04 J/m², against a bar of 0.45 and 0.54 for predicting no change"}}, "warnings": ["Nothing tests how far the two crystals would react in time, or whether this interface could be grown. Other faces, endings or oxygen contents can give very different values."], "caution": "Some of these results are doubtful; see the notes after them.", "substrate": {"formula": "BAs", "space_group": "F-43m", "lattice_lengths_A": [4.78, 4.78, 4.78], "face": "(110)", "cells_in_the_ending": 1, "outer_planes_before_relaxing": "BAs, BAs at 1.7 Å", "on_the_relaxed_bare_face": "each element's outermost atom lies at a depth of 0.0 Å for As and 0.5 Å for B", "hse06_gap_eV": 1.75, "r2scan_rvv10_gap_without_spin_orbit_coupling_eV": 1.34, "spin_orbit_coupling_included": true, "bare_ionisation_energy_eV": 5.45, "bare_electron_affinity_eV": 3.69}, "film": {"formula": "Mo", "space_group": "Im-3m", "lattice_lengths_A": [3.149, 3.149, 3.149], "face": "(110)", "cells_in_the_ending": 1, "outer_planes_before_relaxing": "Mo, Mo at 2.2 Å", "note": "The lattice lengths are the unstrained crystal's, and the bare levels the strained film's.", "bare_work_function_eV": 4.62}, "fit": "9 cells of Mo(110) on 4 of BAs(110), with [1-11] along [1-1-1], in 64.6 Å² and 166 atoms; the film is strained by +1.2% and +1.2% in the plane and −0.8% along its normal", "values": {"electron_barrier_eV": 1.15, "hole_barrier_eV": 0.61, "work_of_separation_J_per_m2": 3.06, "shortest_distance_across_A": 2.18, "interface_dipole_eV": -0.22}, "standard_errors": {}, "definitions": {"electron_barrier_eV": "The substrate's conduction edge less the Fermi level.", "hole_barrier_eV": "The Fermi level less the substrate's valence edge.", "work_of_separation_J_per_m2": "The energy to part the interface into two relaxed slabs, with the film still strained.", "shortest_distance_across_A": "The shortest distance between an atom of the substrate and one of the film.", "interface_dipole_eV": "How far joining raises the film's levels against the substrate's, from where a common vacuum level puts them."}, "search": ["the learned potential PET-MAD, with D3's dispersion, relaxed 32 placings, and has a work of separation of 3.28 J/m² for this one", "BAs ends, before relaxing and in one cell of its face, in BAs, BAs at 1.7 Å"], "other_endings": [], "bonding": "shortest distance across 2.18 Å (Mo–B, the film's atom first); contacts within 1.17 times their covalent radii and 0.7 Å of both atoms' shortest: Mo–B 12.4 per nm² at 2.18–2.71 Å, Mo–As 12.4 per nm² at 2.39–2.71 Å", "structure": {"cell_A": [[6.761, 4.78, 0.0], [-6.761, 4.78, 0.0], [0.0, 0.0, 50.4]], "symbols": "B As B As B As B As B As B As B As B As B As B As B As B As B As B As B As B As B As B As B As B As B As B As B As B As B As B As B As B As B As B As B As B As B As B As B As B As B As B As B As B As B As B As B As B As B As B As B As B As B As B As B As B As B As B As B As B As Mo Mo Mo Mo Mo Mo Mo Mo Mo Mo Mo Mo Mo Mo Mo Mo Mo Mo Mo Mo Mo Mo Mo Mo Mo Mo Mo Mo Mo Mo Mo Mo Mo Mo Mo Mo Mo Mo Mo Mo Mo Mo Mo Mo Mo Mo Mo Mo Mo Mo Mo Mo Mo Mo", "substrate_atoms": 112, "positions_from_the_learned_potential_A": [[-1.69, 6.9, 8.21], [-3.38, 5.9, 7.69], [3.38, 4.78, 9.51], [5.07, 3.61, 9.53], [-1.69, 7.16, 11.23], [-3.38, 5.97, 11.21], [-3.38, 4.78, 12.9], [-1.69, 8.37, 12.9], [-1.69, 7.17, 14.6], [-3.38, 5.98, 14.6], [-3.38, 4.78, 16.29], [5.07, 3.59, 16.29], [-1.69, 7.17, 17.98], [-3.38, 5.98, 17.98], [3.38, 4.78, 19.67], [5.07, 3.59, 19.67], [-1.69, 7.17, 21.36], [-3.38, 5.98, 21.36], [-3.38, 4.78, 23.05], [5.07, 3.59, 23.05], [-1.69, 7.17, 24.74], [-3.38, 5.98, 24.74], [-3.37, 4.77, 26.43], [-1.7, 8.35, 26.43], [-1.67, 7.16, 28.12], [-3.34, 5.94, 28.16], [-3.36, 4.82, 29.92], [5.07, 3.7, 29.76], [1.69, 2.12, 8.21], [-0.0, 1.12, 7.69], [-0.0, 4.78, 9.51], [1.69, 3.61, 9.53], [1.69, 2.38, 11.23], [0.0, 1.19, 11.21], [0.0, 0.0, 12.9], [1.69, 3.59, 12.9], [1.69, 2.39, 14.6], [0.0, 1.2, 14.6], [0.0, 0.0, 16.29], [1.69, 3.59, 16.29], [1.69, 2.39, 17.98], [0.0, 1.2, 17.98], [-0.0, 4.78, 19.67], [1.69, 3.59, 19.67], [1.69, 2.39, 21.36], [0.0, 1.2, 21.36], [0.0, 0.0, 23.05], [1.69, 3.59, 23.05], [1.69, 2.39, 24.74], [-0.0, 1.2, 24.74], [-0.01, 9.54, 26.4], [1.7, 3.59, 26.38], [1.71, 2.3, 27.97], [-0.0, 1.22, 28.03], [-0.04, 0.2, 29.74], [1.73, 3.48, 29.54], [1.69, 6.9, 8.21], [-0.0, 5.9, 7.69], [-0.0, 9.56, 9.51], [-5.07, 3.61, 9.53], [1.69, 7.16, 11.23], [0.0, 5.97, 11.21], [0.0, 4.78, 12.9], [1.69, 8.37, 12.9], [1.69, 7.17, 14.6], [-0.0, 5.98, 14.6], [0.0, 4.78, 16.29], [-5.07, 3.59, 16.29], [1.69, 7.17, 17.98], [0.0, 5.98, 17.98], [-0.0, 9.56, 19.67], [-5.07, 3.59, 19.67], [1.69, 7.17, 21.36], [0.0, 5.98, 21.36], [0.0, 4.78, 23.05], [-5.07, 3.59, 23.05], [1.69, 7.17, 24.74], [-0.0, 5.98, 24.74], [0.0, 4.78, 26.44], [-5.08, 3.59, 26.41], [1.66, 7.17, 28.08], [0.01, 5.96, 28.18], [0.12, 4.8, 29.95], [1.65, 8.35, 29.79], [-1.69, 2.12, 8.21], [3.38, 5.9, 7.69], [-3.38, 4.78, 9.51], [-1.69, 3.61, 9.53], [-1.69, 2.38, 11.23], [3.38, 5.97, 11.21], [3.38, 4.78, 12.9], [-1.69, 3.59, 12.9], [-1.69, 2.39, 14.6], [3.38, 5.98, 14.6], [3.38, 4.78, 16.29], [-1.69, 3.59, 16.29], [-1.69, 2.39, 17.98], [3.38, 5.98, 17.98], [-3.38, 4.78, 19.67], [-1.69, 3.59, 19.67], [-1.69, 2.39, 21.36], [3.38, 5.98, 21.36], [3.38, 4.78, 23.05], [-1.69, 3.59, 23.05], [-1.69, 2.39, 24.74], [3.38, 5.98, 24.74], [3.38, 4.79, 26.43], [-1.69, 3.6, 26.4], [-1.7, 2.38, 28.05], [3.34, 6.01, 28.13], [3.3, 4.79, 29.78], [-1.69, 3.46, 29.81], [0.99, 1.75, 42.71], [-0.51, 2.29, 40.63], [0.99, 1.75, 38.42], [-0.5, 2.29, 36.22], [0.99, 1.75, 34.0], [-0.49, 2.19, 31.81], [3.25, 3.35, 42.71], [1.74, 3.88, 40.63], [3.24, 3.35, 38.42], [1.74, 3.89, 36.23], [3.23, 3.37, 34.07], [1.79, 3.95, 31.88], [5.5, 4.94, 42.71], [4.0, 5.47, 40.63], [5.5, 4.94, 38.42], [4.01, 5.48, 36.23], [5.5, 4.93, 34.07], [4.01, 5.49, 31.86], [-2.76, 5.47, 42.71], [-4.27, 6.0, 40.63], [-2.77, 5.47, 38.42], [-4.27, 6.0, 36.22], [-2.81, 5.45, 34.03], [-4.19, 6.02, 31.82], [-0.51, 7.06, 42.71], [-2.01, 7.6, 40.63], [-0.51, 7.07, 38.42], [-2.01, 7.59, 36.24], [-0.47, 7.06, 34.03], [-2.03, 7.5, 32.03], [-5.02, 3.88, 42.71], [0.24, 9.19, 40.63], [-5.02, 3.88, 38.42], [0.24, 9.19, 36.22], [-5.01, 3.89, 34.02], [0.18, 9.18, 31.83], [-2.01, 2.81, 42.71], [-3.51, 3.35, 40.63], [-2.02, 2.82, 38.42], [-3.52, 3.34, 36.23], [-1.97, 2.82, 33.99], [-3.48, 3.37, 31.81], [0.24, 4.41, 42.71], [-1.26, 4.94, 40.63], [0.24, 4.41, 38.42], [-1.27, 4.94, 36.23], [0.22, 4.41, 34.01], [-1.19, 5.01, 31.86], [2.49, 6.0, 42.71], [0.99, 6.53, 40.63], [2.49, 6.0, 38.42], [1.0, 6.53, 36.23], [2.51, 6.04, 33.98], [1.0, 6.54, 31.8]], "relaxed_positions_A": [[-1.69, 6.9, 8.21], [-3.38, 5.9, 7.69], [3.38, 4.78, 9.51], [5.07, 3.61, 9.53], [-1.69, 7.16, 11.23], [-3.38, 5.97, 11.21], [-3.38, 4.78, 12.9], [-1.69, 8.37, 12.9], [-1.69, 7.17, 14.6], [-3.38, 5.98, 14.6], [-3.38, 4.78, 16.29], [5.07, 3.59, 16.29], [-1.69, 7.17, 17.98], [-3.38, 5.98, 17.98], [3.38, 4.78, 19.67], [5.07, 3.59, 19.67], [-1.69, 7.17, 21.36], [-3.38, 5.98, 21.36], [-3.38, 4.78, 23.05], [5.07, 3.59, 23.05], [-1.69, 7.17, 24.74], [-3.38, 5.98, 24.74], [-3.37, 4.77, 26.42], [-1.69, 8.34, 26.43], [-1.66, 7.13, 28.12], [-3.35, 5.92, 28.15], [-3.39, 4.87, 29.97], [5.05, 3.69, 29.72], [1.69, 2.12, 8.21], [-0.0, 1.12, 7.69], [-0.0, 4.78, 9.51], [1.69, 3.61, 9.53], [1.69, 2.38, 11.23], [0.0, 1.19, 11.21], [0.0, 0.0, 12.9], [1.69, 3.59, 12.9], [1.69, 2.39, 14.6], [0.0, 1.2, 14.6], [0.0, 0.0, 16.29], [1.69, 3.59, 16.29], [1.69, 2.39, 17.98], [0.0, 1.2, 17.98], [0.0, 4.78, 19.67], [1.69, 3.59, 19.67], [1.69, 2.39, 21.36], [0.0, 1.2, 21.36], [0.0, 0.0, 23.05], [1.69, 3.59, 23.05], [1.69, 2.39, 24.74], [0.0, 1.2, 24.74], [-0.02, 9.54, 26.4], [1.7, 3.59, 26.39], [1.71, 2.3, 27.97], [-0.02, 1.22, 28.05], [-0.09, 0.25, 29.79], [1.74, 3.37, 29.63], [1.69, 6.9, 8.21], [-0.0, 5.9, 7.69], [-0.0, 9.56, 9.51], [-5.07, 3.61, 9.53], [1.69, 7.16, 11.23], [0.0, 5.97, 11.21], [0.0, 4.78, 12.9], [1.69, 8.37, 12.9], [1.69, 7.17, 14.6], [0.0, 5.98, 14.6], [0.0, 4.78, 16.29], [-5.07, 3.59, 16.29], [1.69, 7.17, 17.98], [0.0, 5.98, 17.98], [0.0, 9.56, 19.67], [-5.07, 3.59, 19.67], [1.69, 7.17, 21.36], [0.0, 5.98, 21.36], [0.0, 4.78, 23.05], [-5.07, 3.59, 23.05], [1.69, 7.17, 24.74], [0.0, 5.98, 24.74], [0.0, 4.77, 26.45], [-5.08, 3.59, 26.42], [1.65, 7.18, 28.09], [0.03, 5.94, 28.19], [0.18, 4.82, 30.02], [1.61, 8.34, 29.83], [-1.69, 2.12, 8.21], [3.38, 5.9, 7.69], [-3.38, 4.78, 9.51], [-1.69, 3.61, 9.53], [-1.69, 2.38, 11.23], [3.38, 5.97, 11.21], [3.38, 4.78, 12.9], [-1.69, 3.59, 12.9], [-1.69, 2.39, 14.6], [3.38, 5.98, 14.6], [3.38, 4.78, 16.29], [-1.69, 3.59, 16.29], [-1.69, 2.39, 17.98], [3.38, 5.98, 17.98], [-3.38, 4.78, 19.67], [-1.69, 3.59, 19.67], [-1.69, 2.39, 21.36], [3.38, 5.98, 21.36], [3.38, 4.78, 23.05], [-1.69, 3.59, 23.05], [-1.69, 2.39, 24.74], [3.38, 5.98, 24.74], [3.38, 4.79, 26.44], [-1.7, 3.59, 26.41], [-1.72, 2.4, 28.08], [3.33, 6.0, 28.17], [3.31, 4.74, 29.81], [-1.69, 3.47, 29.88], [1.02, 1.84, 42.76], [-0.48, 2.38, 40.68], [1.01, 1.85, 38.47], [-0.49, 2.38, 36.25], [1.01, 1.86, 34.05], [-0.46, 2.26, 31.87], [3.27, 3.44, 42.76], [1.77, 3.97, 40.68], [3.27, 3.44, 38.47], [1.77, 3.98, 36.26], [3.25, 3.45, 34.09], [1.84, 4.12, 31.89], [5.52, 5.03, 42.76], [4.02, 5.56, 40.68], [5.52, 5.03, 38.47], [4.03, 5.57, 36.25], [5.52, 5.03, 34.08], [3.98, 5.59, 31.88], [-2.74, 5.56, 42.76], [-4.24, 6.1, 40.68], [-2.74, 5.56, 38.47], [-4.25, 6.09, 36.26], [-2.78, 5.53, 34.08], [-4.19, 6.11, 31.81], [-0.49, 7.16, 42.76], [-1.99, 7.69, 40.68], [-0.49, 7.16, 38.47], [-2.0, 7.69, 36.27], [-0.47, 7.15, 34.07], [-2.0, 7.57, 32.04], [-4.99, 3.97, 42.76], [0.27, 9.28, 40.68], [-5.0, 3.97, 38.47], [0.26, 9.28, 36.26], [-4.98, 3.98, 34.07], [0.22, 9.29, 31.89], [-1.99, 2.91, 42.76], [-3.49, 3.44, 40.68], [-1.99, 2.91, 38.47], [-3.49, 3.43, 36.26], [-1.96, 2.92, 34.05], [-3.5, 3.43, 31.87], [0.27, 4.5, 42.76], [-1.24, 5.03, 40.68], [0.26, 4.5, 38.47], [-1.24, 5.03, 36.26], [0.24, 4.51, 34.04], [-1.18, 5.11, 31.9], [2.52, 6.09, 42.76], [1.02, 6.63, 40.68], [2.52, 6.1, 38.47], [1.01, 6.63, 36.26], [2.53, 6.12, 34.04], [1.01, 6.64, 31.85]], "largest_force_eV_per_A": 0.055}, "notes_on_the_results": {"known_limit": "Against measurements of liquid metals on crystals with a gap, this method's works of separation did worse than predicting no change. They are those of ideal, clean faces, and can be many times the measured ones, above all on diamond, SiC and nitrides. Our DFT code often warns that a k-mesh, which is shifted off Γ, lacks the crystal's symmetry. For 107 bulk crystals with that warning, the HSE06 gaps were within 0.1 eV of VASP's. Its effect on the slabs is untested. "}, "run_times": ["structure search with the learned potential PET-MAD and D3 (166 atoms): 370 s on 16 vCPUs (AMD EPYC).", "r²SCAN+rVV10 potentials and edges of a bulk crystal in our DFT code (2 atoms): 4 s on 16 vCPUs (AMD EPYC).", "HSE06 band edges of a bulk crystal in our DFT code (2 atoms): 8 s on 16 vCPUs (Intel Xeon).", "r²SCAN+rVV10 relaxation of a slab in our DFT code, 3 runs (54 to 166 atoms): 23 to 695 s each on 16 vCPUs (AMD EPYC, Intel Xeon).", "r²SCAN+rVV10 single point of a slab in our DFT code, 3 runs (54 to 166 atoms): 22 to 355 s each on 16 vCPUs (AMD EPYC, Intel Xeon)."]}